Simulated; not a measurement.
{"capacitor": "A film of wurtzite AlN (0001), 8 cation planes thick, at the polar bulk's lattice, between CoAl(110) electrodes, polarised upwards, with one N vacancy in the outermost layer at the top face", "model": "It's a periodic stack at 0 K, which starts as one domain with abrupt, coherent interfaces, though the search may move their outermost anions. One slab of the electrode joins the film's top to the next image's bottom, which shorts the capacitor. The cell's area is 41.6 Å², each plane has 5 of the film's cations, and the electrodes are strained onto it. Unless a change is named, the film starts stoichiometric, in whole bilayers. Polarisation is counted from the flat, layered form's, so it points to the metal-polar face.", "method": "Plane-wave PAW DFT in VASP 6.6.1 at 520 eV, with 4 irreducible k-points, Gaussian smearing of 0.15 eV and no spin. For each face the learned potential PET-MAD proposed structures, from a basin-hopping search of the registry and the outermost atoms' places, at one orientation of the electrode. The whole stack's atoms and its third cell vector were then relaxed in r²SCAN+rVV10, with PET-MAD proposing the steps. Every other method is a single point on that structure. In that relaxed stack PET-MAD tried 5 anions to take. After three DFT steps its best starts had 0.00 eV, 0.00 eV and 0.00 eV (from the unrelaxed site) over the one that was relaxed in r²SCAN+rVV10, as a neutral cell. The defect repeats every 42 Å² (2.4×10¹⁴ cm⁻²), with its nearest image 5.4 Å away. A defect can trade electrons with the electrodes, and a charged one is then a sheet of charge, which can cost more than a dilute one would. The N goes to N₂ at 0 K, with no zero-point energy or correction of the molecule's binding. Where atoms took each other's sites, the defect is given where it ended. The emptied site is carried with the cation planes beside it. The bands' shifts are those of the electrostatic potential at the cations. A barrier is the distance from the Fermi level to the film's band edge, extrapolated to its outermost cations along the straight line of the electrostatic potential at its middle's atoms, whose slope is the field. In a polar (001) fluorite that line is fitted with a tail from each face, which falls to 31% a plane, so its field is the one that the middle would have without the faces' distortions. r²SCAN+rVV10's edges are those of a crystal that repeats the film's middle, on a Γ-centred mesh and without spin–orbit coupling. A layer's offset is null where it lacks a fifth or more of the bulk's anions.", "known_errors": "These energies have no measured values to be checked against. Faces of nearly the same energy can have very different barriers, and the search can miss a lower one. Between HfO₂, Hf₀.₅Zr₀.₅O₂ and ZrO₂ on one electrode, beyond the usual shift between those films, 30% of the barriers differed by over 0.25 eV (14% of their mean), and the worst by 2.5 eV, which can reverse the change on switching. So such a difference may come from the face that was found, and not from the film or electrode.", "numerical_checks": "The relaxation took 8 DFT points, and left a largest force of 0.027 eV/Å. A single point with spin kept some moments, but changed the energy by under 0.005 eV a cell, which is too little to tell whether the stack is magnetic.", "the_film's_bulk": {"lattice": "stress-free", "atoms_in_its_cell": 4, "that_cell's_r²SCAN+rVV10_edges_A": [3.101, 3.101, 4.968], "angles_deg": [90.0, 90.0, 120.0], "gaps_eV": {"r²SCAN+rVV10": 4.93, "PBEsol": 4.22, "LDA": 4.32, "RPBE": 4.34, "TASK": 6.01, "HSE06": 5.67}, "the_polar_phase's_r²SCAN+rVV10_polarisation_across_the_film_uC_per_cm2": 135.2, "its_PBEsol_optical_permittivity": 4.7}, "the_electrodes": {"crystal": "CsCl-type CoAl", "face": "CoAl(110)", "r²SCAN+rVV10_bulk_a_b_c_A": [2.817, 2.817, 2.817], "principal_strains_to_fit_the_film_percent": [-2.7, -4.7], "atomic_planes": 5, "atoms_in_its_first_plane": {"Al": 4, "Co": 4}}, "energy_to_make_it_eV": {"r²SCAN+rVV10": 3.58, "PBEsol": 3.1, "LDA": 3.55, "RPBE": 2.44, "the_methods_agree_in_sign": "yes", "PBEsol_on_a_finer_k-mesh": 3.09, "r²SCAN+rVV10_with_spin": 3.92}, "without_the_defect": {"outcome": "It stays polar, with 101% of the bulk's polarisation across its middle.", "r²SCAN+rVV10_barriers_at_the_bottom_and_top_eV": {"for_electrons": [2.52, 3.07], "for_holes": [2.42, 1.87]}, "r²SCAN+rVV10_upward_field_MV_per_cm": 3.2}, "r²SCAN+rVV10_surroundings": {"the_emptied_site": {"height_above_the_bottom_cation_plane_A": 16.77, "its_nearest_atoms_before_A": "Al 1.87; Al 1.87; Al 1.88; Al 1.93", "and_after_A": "Al 1.75; Al 1.76; Al 1.86; Al 2.35; N 2.98; Co 2.99"}, "electrons_that_the_electrode's_own_atoms_gain_at_the_bottom_and_top_by_Bader": [-0.13, 0.48], "cation_planes_from_the_bottom": {"height_A": [0.0, 2.49, 4.97, 7.46, 9.94, 12.43, 14.92, 17.48], "cations'_offset_above_their_layer's_anions_A": [0.58, 0.59, 0.59, 0.59, 0.59, 0.59, 0.6, null], "that_offset_in_the_bulk_A": [0.59, 0.59, 0.59, 0.59, 0.59, 0.59, 0.59, 0.59], "states_at_the_Fermi_level_per_eV_and_cation": [0.0065, 0.00072, 7e-05, 1.7e-05, 7.1e-05, 0.00066, 0.0046, 0.017], "cations'_mean_Bader_charge_e": [2.39, 2.4, 2.4, 2.4, 2.4, 2.4, 2.26, 2.03], "that_offset_without_the_defect_A": [0.59, 0.59, 0.6, 0.6, 0.6, 0.6, 0.6, 0.63], "the_defect's_shift_of_the_bands_against_the_Fermi_level_eV": [0.1, 0.09, 0.04, -0.01, -0.06, -0.11, -0.18, -0.27]}}, "r²SCAN+rVV10_structure": {"formula": "N39Al60Co20", "cell_A": [[0.0, 5.371, 0.0], [-7.752, 2.685, 0.0], [1.554, -1.727, 30.528]], "only_these_atoms_are_printed": "those within 4.5 Å of the defect", "the_emptied_site_x_y_z_A": [-3.11, 5.54, 16.77], "atoms_x_y_z_A": "N -6.21 3.78 14.32; N -1.55 1.12 14.32; N -4.66 6.49 14.32; N 0.00 3.78 14.32; N -3.11 3.80 14.34; Al -6.20 5.57 14.91; Al -0.01 0.20 14.91; Al -3.11 5.60 14.91; Al -4.66 2.91 14.94; Al -1.55 2.91 14.94; N -6.13 5.54 16.80; N -0.08 0.17 16.80; N -4.69 2.87 16.83; N -1.52 2.87 16.83; Al -1.69 1.04 17.34; Al -4.52 6.41 17.35; Al -7.67 6.44 17.49; Al -6.29 3.76 17.50; Al -3.10 3.39 17.73; Co -3.10 1.21 19.58; Al -1.15 2.57 19.82; Al -5.04 2.57 19.82; Al -1.15 5.22 19.84; Al -5.05 5.22 19.84; Co -3.10 3.91 19.93"}, "notes_on_the_results": {"doubts": ["Spin moves one of its differences of energy by 0.35 eV a cell (by 10%), as is shown beside it.", "At one face or both, the electrode's atoms moved by a median of up to 0.4 Å against the film, so the energy includes its sliding or rearranging."]}, "run_times": ["r²SCAN+rVV10 relaxation of the film's bulk crystal in VASP (4 atoms): 126 s on 32 vCPUs (AMD EPYC).", "r²SCAN+rVV10, PBEsol, LDA, RPBE, TASK band edges of the film's bulk crystal in VASP (4 atoms): 22 s on 32 vCPUs (AMD EPYC).", "HSE06 band edges of the film's bulk crystal in VASP (4 atoms): 49 s on 32 vCPUs (AMD EPYC).", "r²SCAN+rVV10 Berry phases and PBEsol optical permittivity of the film's bulk crystal in VASP (4 atoms): 206 s on 32 vCPUs (Intel Xeon).", "r²SCAN+rVV10 relaxation of an electrode's bulk crystal in VASP (2 atoms): 168 s on 16 vCPUs (AMD EPYC).", "r²SCAN+rVV10 relaxation and single points of a molecule in VASP (2 atoms): 178 s on 16 vCPUs (AMD EPYC).", "search for an interface's structure with the learned potential PET-MAD, 2 runs (80 atoms): 261 to 344 s each on 32 vCPUs (AMD EPYC, Intel Xeon).", "first relaxation of a capacitor with the learned potential PET-MAD (120 atoms): 14 s on 8 vCPUs (Intel Xeon).", "r²SCAN+rVV10 relaxation of a capacitor in VASP, with steps from PET-MAD, 5 runs (119 to 120 atoms): 1,332 to 1,963 s each on 32 vCPUs (AMD EPYC, Intel Xeon).", "search for a defect's site with the learned potential PET-MAD, 2 runs (120 atoms): 40 to 45 s each on 32 vCPUs (Intel Xeon).", "r²SCAN+rVV10 single point of a capacitor in VASP, with Bader charges by critic2, 2 runs (119 to 120 atoms): 434 to 772 s each on 32 vCPUs (AMD EPYC).", "PBEsol, LDA, RPBE single points of a capacitor in VASP, 2 runs (119 to 120 atoms): 513 to 514 s each on 32 vCPUs (AMD EPYC).", "PBEsol single point of a capacitor in VASP, 2 runs (119 to 120 atoms): 446 to 479 s each on 32 vCPUs (AMD EPYC, Intel Xeon).", "r²SCAN+rVV10 single point of a capacitor with spin in VASP, 2 runs (119 to 120 atoms): 1,270 to 1,395 s each on 32 vCPUs (AMD EPYC).", "single points of a capacitor in VASP, with no result: 623 s on 32 vCPUs (Intel Xeon).", "r²SCAN+rVV10 band edges and Berry phase of a crystal that repeats the film's middle in VASP (4 atoms): 50 s on 32 vCPUs (AMD EPYC)."]}